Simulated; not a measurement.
{"material": "P4mm PbTiO₃(210) on Fm-3m SrS(100)", "family": "junctions of semiconductors and insulators", "design": {"substrate": "SrS", "film": "PbTiO3", "fit": 1}, "method": "One abrupt interface between two stoichiometric slabs in vacuum, at 0 K, with the film strained to the substrate. Each crystal was relaxed beforehand in r²SCAN+rVV10 in VASP. The learned potential PET-MAD ranked its faces and endings, and with D3 chose the arrangement, and but for a ferromagnet set the film's thinning and inner displacements and each slab's far face, which DFT holds as they are. r²SCAN+rVV10 in our DFT code (PAW, 480 eV, dipole correction) relaxed up to 6 Å on each side of the interface, and the same atoms of each slab alone, for up to three pairs of endings. The values are those of the pair with the highest work of separation less what its two cuts cost in the potential. Band edges are those of the unstrained bulk crystals in HSE06, plus any spin–orbit shift from r²SCAN in VASP, lined up by the atoms' potentials in each slab's middle, and followed to the interface along any field there.", "check_against_measurements": {"summary": "The valence offsets were compared with published measurements on 103 pairs, whatever face was measured, and the conduction offsets on 40, many of them derived from measured gaps. They were 0.91 and 0.93 eV off (root mean square). Half of the valence offsets were within 0.38 eV, but 19 missed by over 1 eV, and the worst by 3.9 eV. Sorted afterwards, those with a face that is said to be made neutral by a partly filled plane, or with a warning of a field, did no better than predicting no change, and those with a gap of over 6 eV were about 1.2 eV off. The work and the dipole are unchecked. About a fifth of the library was added after this comparison: most of its magnets, ordered alloys and semimetals, every crystal of over 24 atoms, and those with Pr, Nd or a noble gas.", "properties": {"valence offset": {"bar": "missed, with a mean error in a change of 0.92 eV, against a bar of 0.35 and 1.76 for predicting no change", "least_change_taken_as_resolved": "0.95 eV"}, "conduction offset": {"bar": "missed, with a mean error in a change of 0.70 eV, against a bar of 0.35 and 1.42 for predicting no change", "least_change_taken_as_resolved": "0.95 eV"}}}, "known_limit": "Where a line on other endings gives only their values, their warnings weren't printed. Such an ending may have a field, charge in its bands, next to no gap or rearranged atoms, as about half of those in a test of junctions did. Our DFT code often warns that a k-mesh, which is shifted off Γ, lacks the crystal's symmetry. For 107 bulk crystals with that warning, the HSE06 gaps were within 0.1 eV of VASP's. Its effect on the slabs is untested.", "warnings": ["Nothing tests whether the two crystals would react, or whether this interface could be grown. Other faces, endings or oxygen contents can give very different values."], "substrate": {"formula": "SrS", "space_group": "Fm-3m", "lattice_lengths_A": [6.025, 6.025, 6.025], "face": "(100)", "cells_in_the_ending": 1, "outer_planes_before_relaxing": "SrS, SrS at 3.0 Å", "hse06_gap_eV": 3.42, "spin_orbit_coupling_included": true, "bare_ionisation_energy_eV": 5.1, "bare_electron_affinity_eV": 1.68}, "film": {"formula": "PbTiO3", "space_group": "P4mm", "lattice_lengths_A": [3.895, 3.895, 4.133], "face": "(210)", "cells_in_the_ending": 1, "outer_planes_before_relaxing": "TiO₂, PbO at 0.9 Å, TiO₂ at 1.7 Å, PbO at 2.6 Å", "hse06_gap_eV": 2.86, "spin_orbit_coupling_included": true, "bare_ionisation_energy_eV": 5.87, "bare_electron_affinity_eV": 3.01}, "fit": "1 cell of PbTiO₃(210) on 2 of SrS(100), with [001] along [011], in 36.3 Å² and 79 atoms; the film is strained by +3.1% and −2.2% in the plane and +0.1% along its normal", "values": {"valence_offset_eV": -0.34, "conduction_offset_eV": -0.9, "work_of_separation_J_per_m2": 1.1, "shortest_distance_across_A": 2.48, "interface_dipole_eV": 0.43, "alignment": "staggered (type II), with the lower conduction edge in PbTiO₃ and the higher valence edge in SrS"}, "standard_errors": {}, "definitions": {"valence_offset_eV": "The film's valence edge less the substrate's.", "conduction_offset_eV": "The film's conduction edge less the substrate's.", "work_of_separation_J_per_m2": "The energy to part the interface into two relaxed slabs, with the film still strained.", "shortest_distance_across_A": "The shortest distance between an atom of the substrate and one of the film.", "interface_dipole_eV": "How far joining raises the film's levels against the substrate's, from where a common vacuum level puts them."}, "search": ["the learned potential PET-MAD, with D3's dispersion, relaxed 32 placings of 2 pairs of endings, and has a work of separation of 1.11 J/m² for this one", "SrS ends, before relaxing and in one cell of its face, in SrS, SrS at 3.0 Å", "PbTiO₃ ends, before relaxing and in one cell of its face, in TiO₂, PbO at 0.9 Å, TiO₂ at 1.7 Å, PbO at 2.6 Å"], "other_endings": ["in the same DFT with PbTiO₃ ending in PbO, TiO₂ at 0.9 Å, PbO at 1.7 Å, TiO₂ at 2.6 Å, which ranks 0.29 J/m² behind: valence offset +0.36 eV, conduction offset −0.20 eV, dipole +1.36 eV and work of separation 0.81 J/m²"], "bonding": "shortest distance across 2.48 Å (O–Sr, the film's atom first); contacts within 1.17 times their covalent radii and 0.7 Å of both atoms' shortest: O–Sr 8.3 per nm² at 2.48–2.69 Å, Ti–S 2.8 per nm² at 2.57 Å", "structure": {"cell_A": [[4.26, 0.0, 0.0], [0.0, 8.521, 0.0], [0.0, 0.0, 50.4]], "symbols": "Sr S Sr S Sr S Sr S Sr S Sr S Sr S Sr S Sr S Sr S Sr S Sr S Pb O Ti O O Pb O Ti O O Pb O Ti O O Pb O Ti O O Pb O Ti O O Pb O Ti O O Pb O Ti O O Pb O Ti O O Pb O Ti O O Pb O Ti O O Pb O Ti O O", "substrate_atoms": 24, "positions_from_the_learned_potential_A": [[2.13, 2.13, 7.48], [0.0, 4.26, 7.44], [0.0, 0.0, 10.42], [2.13, 2.13, 10.44], [2.13, 2.13, 13.45], [0.0, 0.0, 13.45], [0.0, 0.0, 16.46], [2.13, 2.13, 16.46], [2.13, 2.08, 19.52], [4.26, 8.51, 19.6], [0.05, 8.43, 23.09], [2.11, 2.35, 22.58], [2.13, 6.39, 7.48], [0.0, 0.0, 7.44], [0.0, 4.26, 10.42], [2.13, 6.39, 10.44], [2.13, 6.39, 13.45], [-0.0, 4.26, 13.45], [-0.0, 4.26, 16.46], [2.13, 6.39, 16.46], [2.13, 6.43, 19.48], [4.26, 4.26, 19.32], [4.22, 4.22, 22.14], [2.13, 6.22, 22.52], [4.01, 2.13, 42.56], [2.2, 6.0, 42.96], [1.81, 4.74, 41.8], [0.02, 4.45, 41.92], [2.26, 0.41, 41.96], [3.68, 7.15, 41.72], [2.22, 2.9, 41.4], [1.9, 1.19, 40.34], [0.09, 1.38, 40.39], [2.21, 5.58, 40.21], [3.87, 3.87, 39.27], [2.23, 8.16, 39.33], [1.84, 6.48, 38.51], [0.09, 6.44, 38.47], [2.25, 2.23, 38.55], [3.85, 0.48, 37.65], [2.25, 4.75, 37.65], [1.87, 3.04, 36.78], [0.09, 3.04, 36.78], [2.23, 7.3, 36.78], [3.85, 5.6, 35.91], [2.25, 1.34, 35.91], [1.87, 8.15, 35.04], [0.09, 8.15, 35.04], [2.23, 3.89, 35.04], [3.85, 2.19, 34.16], [2.25, 6.45, 34.16], [1.87, 4.75, 33.29], [0.09, 4.75, 33.29], [2.23, 0.49, 33.29], [3.85, 7.3, 32.42], [2.25, 3.04, 32.42], [1.87, 1.34, 31.55], [0.09, 1.34, 31.55], [2.23, 5.6, 31.55], [3.85, 3.89, 30.68], [2.25, 8.16, 30.68], [1.87, 6.45, 29.81], [0.09, 6.45, 29.81], [2.23, 2.19, 29.81], [3.84, 0.46, 28.95], [2.23, 4.73, 28.88], [1.87, 3.03, 28.07], [0.1, 3.02, 27.96], [2.29, 7.31, 28.15], [3.91, 5.77, 27.26], [2.3, 1.34, 27.23], [1.87, 8.21, 26.28], [0.07, 8.15, 26.38], [2.21, 3.7, 26.15], [3.82, 2.2, 25.54], [2.1, 6.34, 25.72], [1.87, 4.92, 24.73], [0.09, 4.69, 24.57], [2.21, 0.3, 24.65]], "relaxed_positions_A": [[2.13, 2.13, 7.48], [0.0, 4.26, 7.44], [0.0, 0.0, 10.42], [2.13, 2.13, 10.44], [2.13, 2.13, 13.45], [0.0, 0.0, 13.45], [0.0, 0.0, 16.46], [2.13, 2.13, 16.46], [2.13, 2.08, 19.51], [4.26, 8.51, 19.61], [0.05, 8.44, 23.11], [2.12, 2.38, 22.59], [2.13, 6.39, 7.48], [0.0, 0.0, 7.44], [0.0, 4.26, 10.42], [2.13, 6.39, 10.44], [2.13, 6.39, 13.45], [0.0, 4.26, 13.45], [0.0, 4.26, 16.46], [2.13, 6.39, 16.46], [2.13, 6.43, 19.47], [4.26, 4.26, 19.33], [4.22, 4.24, 22.15], [2.13, 6.23, 22.54], [4.02, 2.14, 42.57], [2.21, 6.0, 42.97], [1.81, 4.74, 41.81], [0.02, 4.46, 41.92], [2.27, 0.42, 41.96], [3.68, 7.15, 41.72], [2.23, 2.9, 41.4], [1.91, 1.2, 40.34], [0.1, 1.38, 40.39], [2.22, 5.58, 40.22], [3.88, 3.88, 39.27], [2.24, 8.17, 39.33], [1.85, 6.49, 38.51], [0.1, 6.45, 38.47], [2.25, 2.23, 38.55], [3.85, 0.49, 37.65], [2.25, 4.75, 37.65], [1.87, 3.05, 36.78], [0.1, 3.05, 36.78], [2.24, 7.31, 36.78], [3.85, 5.6, 35.91], [2.25, 1.34, 35.91], [1.87, 8.16, 35.04], [0.1, 8.16, 35.04], [2.24, 3.9, 35.04], [3.85, 2.19, 34.17], [2.25, 6.46, 34.17], [1.87, 4.75, 33.3], [0.1, 4.75, 33.3], [2.24, 0.49, 33.3], [3.85, 7.3, 32.43], [2.25, 3.05, 32.42], [1.87, 1.34, 31.55], [0.1, 1.34, 31.55], [2.24, 5.6, 31.55], [3.85, 3.9, 30.68], [2.25, 8.16, 30.68], [1.87, 6.45, 29.81], [0.1, 6.46, 29.81], [2.24, 2.19, 29.81], [3.86, 0.47, 28.94], [2.24, 4.74, 28.89], [1.87, 3.04, 28.08], [0.11, 3.03, 27.99], [2.28, 7.31, 28.16], [3.92, 5.75, 27.26], [2.29, 1.34, 27.24], [1.87, 8.2, 26.29], [0.07, 8.14, 26.39], [2.21, 3.72, 26.16], [3.78, 2.18, 25.52], [2.09, 6.34, 25.73], [1.86, 4.92, 24.73], [0.09, 4.7, 24.58], [2.21, 0.3, 24.67]], "largest_force_eV_per_A": 0.011}, "run_times": ["structure search with the learned potential PET-MAD and D3 (79 atoms): 224 s on 16 vCPUs (AMD EPYC).", "r²SCAN+rVV10 potentials and edges of a bulk crystal in our DFT code, 2 runs (2 to 5 atoms): 4 s each on 16 vCPUs (AMD EPYC).", "HSE06 band edges of a bulk crystal in our DFT code, 2 runs (2 to 5 atoms): 4 to 10 s each on 16 vCPUs (AMD EPYC).", "r²SCAN+rVV10 relaxation of a slab in our DFT code, 5 runs (24 to 79 atoms): 14 to 168 s each on 16 vCPUs (AMD EPYC).", "r²SCAN+rVV10 single point of a slab in our DFT code, 5 runs (24 to 79 atoms): 24 to 124 s each on 16 vCPUs (AMD EPYC, Intel Xeon)."]}